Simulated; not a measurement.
{"formula": "Mg2Rh2In3", "space_group": "C2/m", "property": "plasma frequency and Fermi velocity", "method": {"name": "r²SCAN", "program": "The DFT code and BoltzTraP2 26.3.1", "known_error": "In our tests on 28 metals, its plasma frequencies missed the measured ones by 13% in the median and were mostly too high, most of all in the magnets Fe and FeSn, at 1.7 and 2.6 times the measured."}, "notes": ["BoltzTraP2 interpolated the bands from 1107 irreducible k-points. The sums over the Fermi surface are at 300 K, without spin–orbit coupling. The plasma frequency is Drude's, unscreened. All electrons are taken to have one mean free path λ, which isn't calculated. Correlations that make electrons heavier are left out."], "structure": {"cell": {"a": 9.698, "b": 4.126, "c": 7.229, "beta": 108.28}, "sites": [["Mg", "4i", 0.3448, 0, 0.1856], ["Rh", "4i", 0.3571, 0, 0.8035], ["In", "2a", 0, 0, 0], ["In", "4i", 0.1342, 0, 0.4539]], "relaxed_in": "r²SCAN", "starting_structure": "a guess, made by putting other elements into another crystal's structure, and relaxing or resizing it with learned potentials"}, "values": {"plasma_frequency_eV": 4.62, "rms_fermi_velocity_1e5_m_per_s": 6.78, "resistivity_times_mean_free_path_1e-16_ohm_m2": 16.5, "lowest_plasma_frequency_eV": 3.51, "highest_plasma_frequency_eV": 5.12, "resistivity_times_mean_free_path_along_best_axis_1e-16_ohm_m2": 13.8, "resistivity_times_mean_free_path_along_worst_axis_1e-16_ohm_m2": 26.8}, "ground_state": {"method": "r²SCAN", "program": "dft", "energy_above_hull_meV_per_atom": 44, "magnetic_order": "none"}, "notes_on_the_results": {"notes": ["The plasma frequency is 5.12 eV along b, 5.05 at 20° from c and 3.51 at 20° from the normal to the bc plane, with a root mean square of 4.62. On their own k-mesh, these sums have 0.35 states per eV and atom at the Fermi level.", "The resistivity times λ is 13.8 × 10⁻¹⁶ Ω m² along b, 14.0 at 19° from c and 26.8 at 19° from the normal to the bc plane, with a harmonic mean of 16.5."]}, "run_times": {"this_property": ["r²SCAN single point with band energies, 5 runs (7 atoms, 384 k-points): from 9 s (bands at 418 k-points) to 20 s (bands at 1,107 k-points) on 16 vCPUs (AMD EPYC), summing to 65 s.", "BoltzTraP2, band interpolation and Boltzmann transport, 3 runs (7 atoms, 4 bands): from 5 s (418 irreducible k-points) to 11 s (1,107 irreducible k-points) on 4 vCPUs (AMD EPYC), summing to 22 s.", "Together these used 19 vCPU-minutes."]}}